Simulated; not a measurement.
{"reaction": "Hf(CH3O)4 + SiH3N(CH3)2 → Hf(N(CH3)2)(CH3O)3 + SiH3OCH3", "what": "Exchange of ligands in the gas: CH3O on Hf changes places with N(CH3)2 on the Si of SiH3N(CH3)2.", "about": "One reaction of two uncharged molecules in the gas. The first is a precursor for atomic layer or chemical vapour deposition, a fragment of one or the product of its earlier exchanges, and the other a co-reactant, etchant, by-product or radical that it may meet. Such reactions run where doses overlap, and are only analogues of those on a surface. The reaction was listed by rule, so the same pair may react faster in another way, and its molecules may never have been made. Each is taken as a monomer, though some, such as BH3 and many of Al's, dimerise. Formulas show which atoms are joined, and no multiple bonds.", "method": {"program": "PySCF 2.15.1, in Gaussian basis sets with density fitting. Elements beyond Kr have scalar-relativistic core potentials, and lighter ones no relativity.", "search": "The learned potential OrbMol-v2 searched each molecule's shapes, conformers and spins. It sought the path from random guesses with the bonds half made, and by drawing the free molecules together, and followed each saddle down on both sides. Isomers of one complex are taken to interconvert freely.", "structures": "The lowest few forms of each molecule and the lowest path's saddles were relaxed in ωB97X-D3(BJ), in def2-TZVP with def2-SVP on C and H. So were that path's intermediates, and the reactants' complex and the deepest one where the potential binds them by over 34 kJ/mol, in one whole spin. That functional also gave the harmonic vibrations (by finite differences), the dipoles, the Mayer bond orders and the Hirshfeld charges, whose free atoms are spherical, spin-restricted Hartree–Fock ones.", "energies": "Single points on those structures in def2-TZVPD, with no counterpoise correction. ωB97M-V is the main method, and each molecule has the spin that is lowest in it. Open shells are unrestricted, and so is a singlet saddle, pair's complex or molecule with a partly filled d shell, where ωB97X-D3(BJ) finds that lower. Those states were tested for stability only in that functional, from which the others start. The d⁰ molecules of Cr, Ru and Os were tested too, unless a doubt says otherwise, but are taken as open shells only where all four functionals prefer that by 8 kJ/mol or more, since exact exchange favours it. Other singlet molecules are restricted and untested. r²SCAN has no exact exchange, and usually puts barriers too low. Spin–orbit coupling is left out, but for the levels of free O, OH and halogen atoms, which are from separate first-order PBE0 runs in our DFT code.", "thermal_terms": "Ideal gases at 1 bar, of rigid rotors with unscaled harmonic vibrations, each in one conformer. The entropy of modes under about 100 cm⁻¹ is damped by Grimme's formula. All the methods share these terms.", "rates": "Transition-state theory from the free reactants over each saddle, with Eckart's tunnelling. That is in series with their meeting, as hard spheres 5 Å across, and with the products' parting, by detailed balance with such a meeting (or for a single product, with its falling apart at kT/h). They're forward rates, in the limit of high pressure, with any complex in a steady state. An error of 10 kJ/mol changes one eightfold at 300 °C. The shared entropies' error can be tenfold too, and isn't in the spread."}, "known_errors": ["Against measurements on small molecules, ωB97M-V missed three of our five marks. Its reaction enthalpies are off by 7 kJ/mol on average (8%) in 27 cases with no transition metal, which passed, and by 20 (24%) in 14 with one, which missed. Its 16 rates of abstraction are off threefold on average, which passed. Its 12 other rates are off twentyfold, and their changes between like cases by 106%, which missed. The worst are its only two of transition metals: Ti(NMe2)4 with NH3 is ten million times too slow, for no known reason, and Fe(CO)4 with H2, which changes spin, 20,000 times too fast. Its 20 activation energies are off by 7 kJ/mol (42%), which missed. In that order CCSD(T), which lacks that Ti case, is off by 6%, 16%, elevenfold, eightfold and 21%. Four more cases have no calculated rate. Nearly all the rates are of silanes and germanes, and none is of Mo, W, Ru, Rh or Ir, nor of an exchange between centres, a silylation, an addition to an oxo or a transfer of O.", "In 47 random cases with a rate, most of them small, a separate search from other random starts gave one over ten times higher in 1 (2%), by 300,000 times, and over ten times lower in 2.", "DFT refines only the potential's lowest saddle for a stage, unless that fails. "], "molecules": {"Hf(CH3O)4": {"spin": "singlet", "reacting_bonds": ["Hf–O 1.93 Å, order 0.98"], "charges_e": ["Hf +0.88"], "dipole_D": 0.02, "symmetry_number": 12}, "SiH3N(CH3)2": {"spin": "singlet", "reacting_bonds": ["Si–N 1.72 Å, order 1.11"], "charges_e": ["Si +0.34"], "dipole_D": 1.06, "symmetry_number": 1}, "Hf(N(CH3)2)(CH3O)3": {"spin": "singlet", "reacting_bonds": ["Hf–N 2.04 Å, order 0.99"], "charges_e": ["Hf +0.83"], "dipole_D": 0.34, "symmetry_number": 1}, "SiH3OCH3": {"spin": "singlet", "reacting_bonds": ["Si–O 1.65 Å, order 1.13"], "charges_e": ["Si +0.38"], "dipole_D": 1.22, "symmetry_number": 1}}, "reaction_enthalpy_at_298_K_kJ_mol": {"ωB97M-V": 31.7, "PW6B95-D3(BJ)": 32.4, "PBE0-D3(BJ)": 31.7, "r²SCAN-D4": 29.5, "range": "2.9 kJ/mol, 9% of their mean size", "signs": "agree"}, "of_which_zero_point_kJ_mol": -0.7, "reaction_entropy_at_298_K_J_mol_K": 13.9, "ωB97M-V_reaction_free_energy_at_1_bar_kJ_mol": {"100 °C": 26.2, "200 °C": 24.5, "300 °C": 22.7, "400 °C": 20.8}, "paths": [{"whole_spin": "singlet", "tries": 284, "path": "The lowest found. A lower one may exist.", "stages": [{"saddle_between": "an intermediate with both the old and the new bonds and the products' complex, by descents in DFT", "imaginary_mode_cm-1": "45i", "enthalpy_over_the_free_reactants_at_298_K_kJ_mol": {"ωB97M-V": 20.7, "PW6B95-D3(BJ)": 20.1, "PBE0-D3(BJ)": 23.2, "r²SCAN-D4": 20.2, "range": "3.1 kJ/mol, 15% of their mean size", "signs": "agree"}, "of_which_zero_point_kJ_mol": 5.6, "entropy_at_298_K_J_mol_K": -179.5, "parting": ["Hf–O 3.60 Å, order 0.00", "Si–N 2.85 Å, order 0.09"], "forming": ["Hf–N 2.07 Å, order 0.86", "Si–O 1.65 Å, order 1.09"], "charge_on_the_first_reactants_atoms_e": 0.03, "structure_Å": "Hf 0.00 0.00 0.00; C 1.69 2.80 0.53; H 2.68 2.70 0.04; H 1.23 3.73 0.17; H 1.86 2.89 1.62; O 0.88 1.70 0.24; C 0.27 -2.08 2.55; H -0.48 -2.88 2.46; H -0.01 -1.46 3.43; H 1.25 -2.54 2.75; O 0.31 -1.31 1.40; C -3.49 -1.69 3.09; H -4.55 -1.58 2.79; H -3.22 -2.75 3.01; H -3.40 -1.39 4.15; O -2.65 -0.94 2.25; C 1.17 -1.54 -2.69; H 1.55 -2.52 -2.34; H 2.01 -0.99 -3.16; H 0.41 -1.72 -3.47; O 0.64 -0.80 -1.64; C -2.86 -0.70 -0.73; H -2.43 -1.66 -0.41; H -3.86 -0.63 -0.27; H -3.00 -0.73 -1.83; N -2.00 0.41 -0.33; C -2.49 1.69 -0.80; H -3.51 1.90 -0.43; H -2.53 1.74 -1.90; H -1.84 2.50 -0.44; Si -2.34 0.66 2.48; H -2.49 0.88 3.96; H -3.30 1.59 1.83; H -0.93 1.02 2.19"}], "lowest_complexes_found": [{"what": "an intermediate with both the old and the new bonds", "enthalpy_over_the_free_reactants_at_298_K_kJ_mol": {"ωB97M-V": -58.7, "PW6B95-D3(BJ)": -49.4, "PBE0-D3(BJ)": -49.5, "r²SCAN-D4": -52.1, "range": "9.3 kJ/mol, 18% of their mean size", "signs": "agree"}, "entropy_at_298_K_J_mol_K": -189.2, "parting": ["Hf–O 2.07 Å, order 0.62", "Si–N 1.82 Å, order 0.82"], "forming": ["Hf–N 2.36 Å, order 0.36", "Si–O 2.12 Å, order 0.35"], "charge_on_the_first_reactants_atoms_e": -0.02}]}], "rates": {"°C": [100, 200, 300, 400], "log10_rate_constant_cm3_per_molecule_and_s": {"ωB97M-V": [-18.7, -17.9, -17.4, -16.9], "PW6B95-D3(BJ)": [-18.6, -17.9, -17.3, -16.9], "PBE0-D3(BJ)": [-19.1, -18.2, -17.6, -17.1], "r²SCAN-D4": [-18.6, -17.9, -17.3, -16.9], "range": [0.5, 0.3, 0.3, 0.2]}, "ωB97M-V_log10_chance_per_collision": [-9.2, -8.4, -7.9, -7.5], "ωB97M-V_limited_at_300_°C_by": "a saddle", "ωB97M-V_tunnelling_factor_at_the_highest_saddle": [1.0, 1.0, 1.0, 1.0]}, "doubts": ["Some of these results are doubtful; see the notes after them."], "notes_on_the_results": {"doubts": ["In DFT the singlet path stops at an intermediate, and the rest of the way wasn't followed, so a higher saddle may have been missed."]}, "run_times": ["search over shapes, conformers and spins, with the learned potential OrbMol-v2, 3 runs (9 to 21 atoms): 20 to 63 s each on 4 vCPUs (AMD EPYC).", "ωB97X-D3(BJ) relaxations and vibrations, and single points in four functionals, in PySCF (21 atoms): 1,650 s on 8 vCPUs (AMD EPYC).", "ωB97X-D3(BJ) relaxations and vibrations, and single points in four functionals, in PySCF, 2 runs (9 to 13 atoms): 119 to 245 s each on 4 vCPUs (AMD EPYC, Intel Xeon).", "search over shapes, conformers and spins, with the learned potential OrbMol-v2 (25 atoms): 72 s on 16 vCPUs (Intel Xeon).", "ωB97X-D3(BJ) relaxations and vibrations, and single points in four functionals, in PySCF (25 atoms): 2,077 s on 16 vCPUs (AMD EPYC).", "search for a reaction's path, with the learned potential OrbMol-v2, 2 runs (34 atoms): 3,082 to 3,141 s each on 16 vCPUs (AMD EPYC).", "ωB97X-D3(BJ) saddle search and vibrations, and single points in four functionals, in PySCF (34 atoms): 19,767 s on 16 vCPUs (AMD EPYC).", "ωB97X-D3(BJ) relaxation of a complex, its vibrations, and single points in four functionals, in PySCF (34 atoms): 7,486 s on 16 vCPUs (AMD EPYC)."]}